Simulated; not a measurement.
{"material": "Fm-3m Co₂MnSi(211) on P2₁/c La₂SiO₅(10-1)", "family": "metals on semiconductors and insulators", "design": {"substrate": "La2SiO5", "film": "Co2MnSi", "fit": 1}, "method": "One abrupt interface between two stoichiometric slabs in vacuum, at 0 K, with the film strained to the substrate. Indices are on the axes of each space group's standard setting. Each crystal was relaxed beforehand in r²SCAN+rVV10 in VASP. The learned potential PET-MAD ranked its faces and endings, and with D3 chose the arrangement, and but for magnetic metals and some other magnets set the film's thinning and inner displacements and each slab's far face, which DFT holds as they are. r²SCAN+rVV10 in our DFT code (PAW, 480 eV, dipole correction) relaxed up to 6 Å on each side of the interface, and the same atoms of each slab alone, for up to three pairs of endings. The values are those of the pair with the highest work of separation less the cost of its two cuts, which is the potential's less what the bare slabs gain in DFT. Band edges are those of the unstrained bulk crystals in HSE06, plus any spin–orbit shift from r²SCAN in VASP, lined up by the atoms' potentials in each slab's middle, and followed to the interface along any field there.", "check_against_measurements": {"summary": "The barriers were compared with published measurements on 249 pairs, whatever face was measured and with a pair's two barriers related by its measured gap, and were 0.45 eV off for electrons and 0.53 for holes (root mean square), with the largest misses on wide gaps. Their differences between two substrates under one metal beat predicting none, though for electrons only narrowly without the gaps of over 5 eV, but those between two metals on one substrate didn't: they were 0.44 eV off against 0.38, though 70% of those measured at 0.2 eV or more had the right sign. The works were compared with those of 62 pairs, mostly from liquid drops on ceramics or glass and then raised by 28% (the median by which the solid metals' calculated surface energies exceed their liquids' measured surface tensions), and were 0.76 J/m² too high on average, most of all on nitrides, SiC and diamond, and their differences were worse than predicting none (1.04 against 0.54 J/m²). The dipole is unchecked. Where two metals' barriers were calculated to differ by 0.65 eV or more, the measured difference was typically a third of that, so a ranking of metals is the calculation's, and may not hold in real contacts. The 25 electron barriers that were calculated at 0.6 eV or less, with 1.5 eV or more for holes, were 0.5 eV too low on average. About a fifth of the library was added after this comparison: most of its magnets, ordered alloys and semimetals, every crystal of over 24 atoms, and those with Pr, Nd or a noble gas. Eleven electron barriers with those metals, seven of them Cr's, were then 0.77 eV off, or 0.43 without Cr on BN, which was 2.2 eV too low. Three more were stopped unfinished.", "properties": {"electron barrier": {"bar": "missed, with an error in a change of substrate of 0.63 eV, against a bar of 0.40 and 1.31 for predicting no change", "least_change_taken_as_resolved": "0.65 eV"}, "hole barrier": {"bar": "missed, with an error in a change of substrate of 0.80 eV, against a bar of 0.40 and 1.71 for predicting no change", "least_change_taken_as_resolved": "0.8 eV"}}, "failed": {"a barrier's change between two metals on one substrate": "an error of 0.44 eV, against a bar of 0.40 and 0.38 for predicting no change", "work of separation": "an error in a change of 1.04 J/m², against a bar of 0.45 and 0.54 for predicting no change"}}, "known_limit": "Against measurements of liquid metals on crystals with a gap, this method's works of separation did worse than predicting no change. They are those of ideal, clean faces, and can be many times the measured ones, above all on diamond, SiC and nitrides.", "warnings": ["Only those faces of La₂SiO₅ that have small cells were tried, so it may have one of lower energy.", "Nothing tests how far the two crystals would react in time, or whether this interface could be grown. Other faces, endings or oxygen contents can give very different values."], "substrate": {"formula": "La2SiO5", "space_group": "P2_1/c", "lattice_lengths_A": [9.279, 7.502, 7.012], "face": "(10-1)", "cells_in_the_ending": 1, "outer_planes_before_relaxing": "O₂, O₃ at 0.4 Å, La₂Si at 1.0 Å, La₂Si at 1.3 Å", "on_the_relaxed_bare_face": "each element's outermost atom lies at a depth of 0.0 Å for O, 0.9 Å for La and 1.0 Å for Si", "hse06_gap_eV": 6.24, "r2scan_rvv10_gap_without_spin_orbit_coupling_eV": 5.07, "spin_orbit_coupling_included": true, "bare_ionisation_energy_eV": 6.97, "bare_electron_affinity_eV": 0.72}, "film": {"formula": "Co2MnSi", "space_group": "Fm-3m", "lattice_lengths_A": [5.573, 5.573, 5.573], "face": "(211)", "cells_in_the_ending": 1, "outer_planes_before_relaxing": "Co₂MnSi, Co₂MnSi at 1.1 Å, Co₂MnSi at 2.3 Å", "on_the_relaxed_bare_face": "each element's outermost atom lies at a depth of 0.0 Å for Mn, 0.1 Å for Co and 0.2 Å for Si", "note": "The lattice lengths are the unstrained crystal's, and the bare levels the strained film's.", "bare_work_function_eV": 4.3}, "fit": "2 cells of Co₂MnSi(211) on 1 of La₂SiO₅(10-1), with [01-1] along [010], in 72.6 Å² and 184 atoms; the film is strained by +0.3% and −4.8% in the plane and +2.5% along its normal", "values": {"electron_barrier_eV": 2.23, "hole_barrier_eV": 4.01, "work_of_separation_J_per_m2": 1.22, "shortest_distance_across_A": 1.82, "interface_dipole_eV": 1.35}, "standard_errors": {}, "definitions": {"electron_barrier_eV": "The substrate's conduction edge less the Fermi level.", "hole_barrier_eV": "The Fermi level less the substrate's valence edge.", "work_of_separation_J_per_m2": "The energy to part the interface into two relaxed slabs, with the film still strained.", "shortest_distance_across_A": "The shortest distance between an atom of the substrate and one of the film.", "interface_dipole_eV": "How far joining raises the film's levels against the substrate's, from where a common vacuum level puts them."}, "search": ["the learned potential PET-MAD, with D3's dispersion, relaxed 32 placings, and has a work of separation of 1.40 J/m² for this one", "La₂SiO₅ ends, before relaxing and in one cell of its face, in O₂, O₃ at 0.4 Å, La₂Si at 1.0 Å, La₂Si at 1.3 Å", "Co₂MnSi ends, before relaxing and in one cell of its face, in Co₂MnSi, Co₂MnSi at 1.1 Å, Co₂MnSi at 2.3 Å", "the potential has no spin, and was given Ni in place of Co", "in the search, ferromagnetic Co₂MnSi kept its bulk's structure throughout"], "other_endings": [], "bonding": "shortest distance across 1.82 Å (Si–O, the film's atom first); contacts within 1.17 times their covalent radii and 0.7 Å of both atoms' shortest: Si–O 1.4 per nm² at 1.82 Å, Mn–O 2.8 per nm² at 1.99–2.08 Å, Co–O 2.8 per nm² at 2.03–2.15 Å, Si–La 1.4 per nm² at 2.94 Å, Co–La 5.5 per nm² at 3.23–3.73 Å", "structure": {"cell_A": [[7.502, 0.0, 0.0], [0.0, 9.682, 0.0], [0.0, 0.0, 44.8]], "symbols": "O O O O O La La Si Si La La O O O O O O O O O O La La Si Si La La O O O O O O O O O O La La Si Si La La O O O O O O O O O O La La Si Si La La O O O O O O O O O O La La Si Si La La O O O O O O O O O O La La Si Si La La O O O O O Co Co Mn Si Co Co Mn Si Co Co Mn Si Co Co Mn Si Co Co Mn Si Co Co Mn Si Co Co Mn Si Co Co Mn Si Co Co Mn Si Co Co Mn Si Co Co Mn Si Co Co Mn Si Co Co Mn Si Co Co Mn Si Co Co Mn Si Co Co Mn Si Co Co Mn Si Co Co Mn Si Co Co Mn Si Co Co Mn Si Co Co Mn Si Co Co Mn Si", "substrate_atoms": 96, "positions_from_the_learned_potential_A": [[0.63, 5.78, 6.7], [3.93, 2.33, 6.97], [2.77, 9.48, 7.13], [5.67, 4.46, 7.25], [6.58, 9.47, 7.35], [2.7, 4.43, 7.54], [0.91, 8.07, 7.62], [6.99, 5.23, 7.74], [3.11, 1.22, 7.83], [4.74, 8.19, 8.03], [6.19, 2.09, 8.02], [2.89, 6.65, 8.32], [1.83, 2.0, 8.44], [6.57, 6.59, 8.59], [0.35, 4.16, 8.65], [4.26, 0.77, 8.95], [3.22, 4.27, 9.82], [7.19, 0.87, 10.12], [0.99, 8.15, 10.12], [5.61, 2.99, 10.29], [4.7, 7.98, 10.38], [1.1, 2.95, 10.63], [2.81, 6.58, 10.76], [4.33, 3.73, 10.91], [0.56, 9.49, 10.98], [6.57, 6.62, 11.12], [4.9, 0.58, 11.26], [0.97, 5.25, 11.53], [1.84, 0.55, 11.62], [4.74, 5.08, 11.75], [3.47, 2.67, 11.81], [6.97, 8.92, 12.07], [0.53, 2.81, 13.01], [4.03, 9.06, 13.27], [2.76, 6.65, 13.34], [5.65, 1.49, 13.48], [6.55, 6.49, 13.56], [2.6, 1.5, 13.85], [0.94, 5.1, 13.96], [6.92, 2.26, 14.09], [3.17, 8.0, 14.18], [4.69, 5.16, 14.31], [6.35, 8.77, 14.42], [2.8, 3.77, 14.71], [1.89, 8.77, 14.79], [6.51, 3.61, 14.93], [0.28, 1.21, 15.0], [4.28, 7.45, 15.26], [3.22, 1.35, 16.2], [7.22, 7.59, 16.45], [0.99, 5.19, 16.52], [5.61, 0.03, 16.66], [4.7, 5.03, 16.74], [1.15, 0.03, 17.03], [2.82, 3.64, 17.14], [4.34, 0.79, 17.28], [0.58, 6.54, 17.36], [6.57, 3.7, 17.5], [4.91, 7.3, 17.61], [0.95, 2.31, 17.9], [1.86, 7.31, 17.98], [4.74, 2.14, 18.11], [3.47, 9.42, 18.18], [6.97, 5.98, 18.44], [0.53, 9.56, 19.38], [4.05, 6.13, 19.57], [2.73, 3.74, 19.71], [5.69, 8.24, 19.88], [6.56, 3.53, 19.91], [2.61, 8.26, 20.25], [0.93, 2.15, 20.31], [6.95, 9.02, 20.51], [3.19, 5.09, 20.5], [4.7, 2.18, 20.68], [6.41, 5.86, 20.73], [2.8, 0.85, 21.19], [1.99, 5.93, 21.15], [6.5, 0.67, 21.34], [0.34, 7.99, 21.42], [4.36, 4.52, 21.51], [3.15, 8.16, 22.67], [7.31, 4.66, 22.63], [0.83, 2.13, 22.9], [5.6, 6.86, 22.94], [4.69, 2.11, 23.16], [1.22, 6.75, 23.53], [2.76, 0.78, 23.66], [4.35, 7.59, 23.64], [0.77, 3.65, 23.47], [6.49, 0.8, 24.09], [4.87, 4.47, 23.77], [0.71, 8.86, 24.58], [2.2, 4.29, 23.69], [4.68, 8.91, 24.54], [3.59, 6.47, 24.53], [7.31, 3.5, 24.81], [0.35, 9.46, 38.1], [0.35, 4.62, 38.1], [0.35, 2.2, 38.1], [4.1, 7.04, 38.1], [2.22, 6.24, 36.94], [2.22, 1.39, 36.94], [2.22, 8.66, 36.94], [2.22, 3.82, 36.94], [0.35, 3.01, 35.77], [4.1, 7.85, 35.77], [0.35, 5.43, 35.77], [0.35, 0.59, 35.77], [2.22, 9.46, 34.6], [2.22, 4.62, 34.6], [2.22, 2.2, 34.6], [2.22, 7.04, 34.6], [0.35, 6.24, 33.44], [0.35, 1.39, 33.44], [0.35, 8.66, 33.44], [0.35, 3.82, 33.44], [2.22, 3.01, 32.27], [2.22, 7.85, 32.27], [2.22, 5.43, 32.27], [2.22, 0.59, 32.27], [0.35, 9.46, 31.11], [0.35, 4.62, 31.11], [0.35, 2.2, 31.11], [0.35, 7.04, 31.11], [2.22, 6.24, 29.94], [2.22, 1.39, 29.94], [2.22, 8.66, 29.94], [2.22, 3.82, 29.94], [0.35, 3.01, 28.77], [0.35, 7.85, 28.77], [0.35, 5.43, 28.77], [0.35, 0.59, 28.77], [2.22, 9.46, 27.61], [2.22, 4.62, 27.61], [2.22, 2.2, 27.61], [2.22, 7.04, 27.61], [0.35, 6.24, 26.44], [0.35, 1.39, 26.44], [0.35, 8.66, 26.44], [0.35, 3.82, 26.44], [4.1, 9.46, 38.1], [4.1, 4.62, 38.1], [4.1, 2.2, 38.1], [0.35, 7.04, 38.1], [5.97, 6.24, 36.94], [5.97, 1.39, 36.94], [5.97, 8.66, 36.94], [5.97, 3.82, 36.94], [4.1, 3.01, 35.77], [0.35, 7.85, 35.77], [4.1, 5.43, 35.77], [4.1, 0.59, 35.77], [5.97, 9.46, 34.6], [5.97, 4.62, 34.6], [5.97, 2.2, 34.6], [5.97, 7.04, 34.6], [4.1, 6.24, 33.44], [4.1, 1.39, 33.44], [4.1, 8.66, 33.44], [4.1, 3.82, 33.44], [5.97, 3.01, 32.27], [5.97, 7.85, 32.27], [5.97, 5.43, 32.27], [5.97, 0.59, 32.27], [4.1, 9.46, 31.11], [4.1, 4.62, 31.11], [4.1, 2.2, 31.11], [4.1, 7.04, 31.11], [5.97, 6.24, 29.94], [5.97, 1.39, 29.94], [5.97, 8.66, 29.94], [5.97, 3.82, 29.94], [4.1, 3.01, 28.77], [4.1, 7.85, 28.77], [4.1, 5.43, 28.77], [4.1, 0.59, 28.77], [5.97, 9.46, 27.61], [5.97, 4.62, 27.61], [5.97, 2.2, 27.61], [5.97, 7.04, 27.61], [4.1, 6.24, 26.44], [4.1, 1.39, 26.44], [4.1, 8.66, 26.44], [4.1, 3.82, 26.44]], "relaxed_positions_A": [[0.63, 5.78, 6.7], [3.93, 2.33, 6.97], [2.77, 9.48, 7.13], [5.67, 4.46, 7.25], [6.58, 9.47, 7.35], [2.7, 4.43, 7.54], [0.91, 8.07, 7.62], [6.99, 5.23, 7.74], [3.11, 1.22, 7.83], [4.74, 8.19, 8.03], [6.19, 2.09, 8.02], [2.89, 6.65, 8.32], [1.83, 2.0, 8.44], [6.57, 6.59, 8.59], [0.35, 4.16, 8.65], [4.26, 0.77, 8.95], [3.22, 4.27, 9.82], [7.19, 0.87, 10.12], [0.99, 8.15, 10.12], [5.61, 2.99, 10.29], [4.7, 7.98, 10.38], [1.1, 2.95, 10.63], [2.81, 6.58, 10.76], [4.33, 3.73, 10.91], [0.56, 9.49, 10.98], [6.57, 6.62, 11.12], [4.9, 0.58, 11.26], [0.97, 5.25, 11.53], [1.84, 0.55, 11.62], [4.74, 5.08, 11.75], [3.47, 2.67, 11.81], [6.97, 8.92, 12.07], [0.53, 2.81, 13.01], [4.03, 9.06, 13.27], [2.76, 6.65, 13.34], [5.65, 1.49, 13.48], [6.55, 6.49, 13.56], [2.6, 1.5, 13.85], [0.94, 5.1, 13.96], [6.92, 2.26, 14.09], [3.17, 8.0, 14.18], [4.69, 5.16, 14.31], [6.35, 8.77, 14.42], [2.8, 3.77, 14.71], [1.89, 8.77, 14.79], [6.51, 3.61, 14.93], [0.28, 1.21, 15.0], [4.28, 7.45, 15.26], [3.22, 1.35, 16.2], [7.22, 7.59, 16.45], [0.99, 5.19, 16.52], [5.61, 0.03, 16.66], [4.7, 5.03, 16.74], [1.15, 0.03, 17.03], [2.82, 3.64, 17.14], [4.34, 0.79, 17.28], [0.58, 6.54, 17.36], [6.57, 3.7, 17.5], [4.91, 7.3, 17.61], [0.95, 2.31, 17.9], [1.86, 7.31, 17.98], [4.74, 2.14, 18.11], [3.47, 9.42, 18.18], [6.97, 5.98, 18.44], [0.53, 9.56, 19.38], [4.01, 6.14, 19.61], [2.76, 3.72, 19.71], [5.68, 8.22, 19.87], [6.58, 3.55, 19.94], [2.58, 8.23, 20.22], [0.94, 2.15, 20.3], [6.94, 9.0, 20.5], [3.17, 5.08, 20.52], [4.7, 2.23, 20.69], [6.41, 5.84, 20.8], [2.82, 0.85, 21.14], [1.88, 5.84, 21.13], [6.51, 0.66, 21.34], [0.34, 7.96, 21.39], [4.33, 4.55, 21.56], [3.16, 8.09, 22.58], [7.22, 4.67, 22.96], [0.89, 2.22, 22.83], [5.63, 6.87, 22.93], [4.7, 2.15, 23.13], [1.24, 6.76, 23.51], [2.75, 0.73, 23.52], [4.39, 7.63, 23.57], [0.82, 3.65, 23.6], [6.51, 0.89, 23.96], [4.72, 4.46, 23.92], [0.83, 9.06, 24.31], [2.22, 4.39, 23.73], [4.71, 9.04, 24.35], [3.64, 6.61, 24.6], [7.67, 3.16, 25.06], [0.46, 9.93, 38.12], [0.46, 5.09, 38.12], [0.46, 2.67, 38.12], [4.21, 7.51, 38.12], [2.33, 6.7, 36.96], [2.33, 1.86, 36.96], [2.33, 9.12, 36.96], [2.33, 4.28, 36.96], [0.46, 3.47, 35.79], [4.21, 8.31, 35.79], [0.46, 5.89, 35.79], [0.46, 1.05, 35.79], [2.33, 9.93, 34.63], [2.33, 5.09, 34.63], [2.33, 2.67, 34.63], [2.33, 7.51, 34.63], [0.46, 6.7, 33.46], [0.46, 1.86, 33.46], [0.46, 9.12, 33.46], [0.46, 4.28, 33.46], [2.33, 3.47, 32.29], [2.33, 8.31, 32.29], [2.33, 5.89, 32.29], [2.33, 1.05, 32.29], [0.46, 9.89, 31.14], [0.46, 5.03, 31.15], [0.46, 2.61, 31.14], [0.46, 7.48, 31.13], [2.34, 6.64, 30.0], [2.34, 1.78, 29.97], [2.34, 9.05, 29.96], [2.32, 4.21, 29.99], [0.43, 3.38, 28.84], [0.46, 8.21, 28.74], [0.44, 5.8, 28.89], [0.48, 0.93, 28.81], [2.35, 9.81, 27.62], [2.27, 5.01, 27.63], [2.34, 2.57, 27.7], [2.34, 7.39, 27.65], [0.46, 6.36, 26.63], [0.58, 1.64, 26.53], [0.57, 8.78, 26.26], [0.42, 4.09, 26.6], [4.21, 9.93, 38.12], [4.21, 5.09, 38.12], [4.21, 2.67, 38.12], [0.46, 7.51, 38.12], [6.08, 6.7, 36.96], [6.08, 1.86, 36.96], [6.08, 9.12, 36.96], [6.08, 4.28, 36.96], [4.21, 3.47, 35.79], [0.46, 8.31, 35.79], [4.21, 5.89, 35.79], [4.21, 1.05, 35.79], [6.08, 9.93, 34.63], [6.08, 5.09, 34.63], [6.08, 2.67, 34.63], [6.08, 7.51, 34.63], [4.21, 6.7, 33.46], [4.21, 1.86, 33.46], [4.21, 9.12, 33.46], [4.21, 4.28, 33.46], [6.08, 3.47, 32.29], [6.08, 8.31, 32.29], [6.08, 5.89, 32.29], [6.08, 1.05, 32.29], [4.22, 9.89, 31.14], [4.21, 5.04, 31.12], [4.22, 2.61, 31.17], [4.21, 7.48, 31.14], [6.07, 6.65, 29.99], [6.09, 1.78, 29.94], [6.09, 9.05, 29.94], [6.09, 4.22, 30.0], [4.23, 3.37, 28.92], [4.22, 8.21, 28.75], [4.2, 5.8, 28.82], [4.23, 0.93, 28.78], [6.15, 9.8, 27.6], [6.09, 5.02, 27.59], [6.07, 2.53, 27.57], [6.09, 7.4, 27.62], [4.19, 6.38, 26.54], [4.15, 1.74, 26.51], [4.27, 8.91, 26.37], [4.17, 4.05, 26.77]], "largest_force_eV_per_A": 0.066}, "run_times": ["structure search with the learned potential PET-MAD and D3 (184 atoms): 464 s on 16 vCPUs (AMD EPYC).", "r²SCAN+rVV10 potentials and edges of a bulk crystal in our DFT code (32 atoms): 19 s on 16 vCPUs (Intel Xeon).", "HSE06 band edges of a bulk crystal in our DFT code (32 atoms): 12 s on 60 vCPUs (AMD EPYC).", "r²SCAN+rVV10 relaxation of a slab in our DFT code, 3 runs (88 to 184 atoms): 85 to 3,356 s each on 16 vCPUs (AMD EPYC).", "r²SCAN+rVV10 single point of a slab in our DFT code (184 atoms): 497 s on 60 vCPUs (AMD EPYC).", "r²SCAN+rVV10 single point of a slab in our DFT code, 2 runs (88 to 96 atoms): 83 to 108 s each on 16 vCPUs (AMD EPYC)."]}